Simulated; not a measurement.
{"property": "segregation of a dopant, solute or vacancy to a planar fault", "host": "RhAl", "host_structure": "B2", "fault": "antiphase boundary on (1 1 0), with a shift of 1/2[1 -1 1]", "guest": "Cr on a site of Rh", "series": ["Guests on sites of Rh at the antiphase boundary on (1 1 0), with a shift of 1/2[1 -1 1] in B2 RhAl"], "definition": "A segregation energy is that of the cell with the guest at a site, less that with it at the reference, 11.6 Å from the fault's middle. A negative one means that the fault binds the guest. As the clean fault relaxed, its two sides moved 0.8 Å sideways from the ideal structure's.", "method": "r²SCAN, with plane waves and PAW, in a fixed periodic cell of 132 sites, in which the faults lie 23 Å apart and the guest 8.4 Å from its images. The learned potential PET-MAD, which knows no charge, relaxed 15 starts, with the guest or its neighbours pushed off each site. r²SCAN relaxed every atom, from each ideal site, keeping each start's symmetry. The plane waves faded out smoothly about a cutoff of 480 eV, with Gaussian smearing of 0.2 eV, and energies are taken to zero width. It was relaxed on 3×3×1 k-points, and its energy is on 9×8×2. The DFT code's search for lower electronic states ran on each final structure, on the coarser mesh, and included magnetic ones. PBEsol and RPBE repeated the main sites as single points on r²SCAN's structures, at 390 and 390 eV. The structures were scaled by 0.998 for PBEsol and 1.014 for RPBE, which brings the pure host to that functional's own volume. There is no spin–orbit coupling, and no vibration or temperature. Neighbours are listed out to 3.15 Å, or to 1.22 times the nearest one's distance if that is more.", "known_errors": "These segregation energies haven't been checked against measurements. Wider or longer cells, or denser k-meshes, moved the energies of ten substitutional solutes in nonmagnetic elemental metals by 0.005 eV (5%) on average, and at most by 0.02. Larger cells weren't tried in compounds. A search with three times the starts and no symmetry changed one of 13 cases drawn at random, none of them an interstitial, by over 0.01 eV. That was Ni in TiN, by 0.06, which can leave its site in several directions. A metal's expansion is an estimate, corrected by the finer mesh's stress and a guessed stiffness, and can differ by 0.05 Å from its relaxed structure's.", "segregation_energy_on_the_site_nearest_the_fault's_middle_eV": {"r2SCAN": -0.332, "PBEsol": -0.154, "RPBE": -0.196}, "agreement": "The methods agree on the sign. They span 0.178, or 78% of their mean size.", "sites": [{"height_ang": 1.15, "segregation_energy_eV": {"r2SCAN": -0.332, "PBEsol": -0.154, "RPBE": -0.196}, "r2SCAN": {"without_the_guest": {"neighbours_ang": "2 Al at 2.518, 1 Al at 2.560, 2 Al at 2.568, 2 Al at 2.594, 1 Rh at 2.924, 2 Rh at 2.979, 2 Rh at 2.995, 1 Rh at 3.028", "bader_charge_e": -2.16}, "neighbours_ang": "3 Al at 2.646, 2 Al at 2.657, 2 Al at 2.699, 2 Rh at 2.848, 2 Rh at 2.922, 1 Rh at 2.974, 1 Rh at 2.996", "move_off_the_site_ang": 0.12, "bader_charge_e": 0.24, "moment_muB": 3.45, "segregation_on_the_coarser_mesh_eV": -0.353}}, {"height_ang": 3.26, "segregation_energy_eV": {"r2SCAN": -0.031, "PBEsol": 0.021, "RPBE": -0.004}, "r2SCAN": {"without_the_guest": {"neighbours_ang": "2 Al at 2.539, 4 Al at 2.580, 2 Al at 2.648, 1 Rh at 2.924, 1 Rh at 2.955, 1 Rh at 2.972, 2 Rh at 2.979, 1 Rh at 3.028", "bader_charge_e": -2.08}, "neighbours_ang": "2 Al at 2.619, 2 Al at 2.627, 2 Al at 2.639, 2 Al at 2.675, 1 Rh at 2.835, 2 Rh at 2.944, 2 Rh at 2.957, 1 Rh at 2.970", "move_off_the_site_ang": 0.05, "bader_charge_e": 0.19, "moment_muB": 3.05, "segregation_on_the_coarser_mesh_eV": -0.033}}, {"height_ang": 5.34, "segregation_energy_eV": {"r2SCAN": -0.025}, "r2SCAN": {"without_the_guest": {"neighbours_ang": "2 Al at 2.559, 4 Al at 2.580, 2 Al at 2.621, 1 Rh at 2.955, 2 Rh at 2.971, 3 Rh at 2.978", "bader_charge_e": -2.09}, "neighbours_ang": "4 Al at 2.620, 2 Al at 2.626, 2 Al at 2.654, 1 Rh at 2.903, 1 Rh at 2.928, 2 Rh at 2.947, 2 Rh at 2.955", "move_off_the_site_ang": 0.02, "bader_charge_e": 0.14, "moment_muB": 2.95, "segregation_on_the_coarser_mesh_eV": -0.031}}, {"height_ang": 9.54, "segregation_energy_eV": {"r2SCAN": -0.008}, "r2SCAN": {"without_the_guest": {"neighbours_ang": "6 Al at 2.579, 2 Al at 2.587, 3 Rh at 2.974, 3 Rh at 2.979", "bader_charge_e": -2.13}, "neighbours_ang": "6 Al at 2.622, 2 Al at 2.629, 2 Rh at 2.940, 4 Rh at 2.948", "move_off_the_site_ang": 0.0, "bader_charge_e": 0.11, "moment_muB": 2.95, "segregation_on_the_coarser_mesh_eV": -0.009}}, {"height_ang": 11.64, "role": "the reference", "stands_at_eV": 0.0, "r2SCAN": {"without_the_guest": {"neighbours_ang": "8 Al at 2.580, 6 Rh at 2.978", "bader_charge_e": -2.14}, "neighbours_ang": "8 Al at 2.624, 4 Rh at 2.945, 2 Rh at 2.949", "move_off_the_site_ang": 0.0, "bader_charge_e": 0.11, "moment_muB": 2.95}}], "relaxation_volume_at_the_reference_from_the_cell's_pressure_r2SCAN_ang3": 2.0, "clean_fault_r2SCAN": {"energy_mJ_per_m2": 744, "expansion_along_the_normal_ang": 0.2, "volume_for_each_site_ang3": 13.33}, "perfect_crystal_r2SCAN": {"space_group": "Pm-3m (221)", "unstrained_cell_to_which_the_indices_refer": {"a_ang": 2.979, "b_ang": 2.979, "c_ang": 2.979, "alpha": 90.0, "beta": 90.0, "gamma": 90.0}, "bulk_modulus_at_fixed_shape_and_sites_GPa": 213}, "structures_r2SCAN": {"about": "The atoms are those nearest the guest, in Å from it, with z along the fault's normal.", "cell_ang": [[0.0, 8.425, 0.0], [-8.936, 0.0, 0.0], [-1.489, 0.828, 23.366]], "at_a_height_of_1.15_ang": ["Cr 0.000 0.000 0.000", "Al -1.557 -2.138 0.020", "Al -0.002 1.231 -2.344", "Al 1.560 -2.139 0.021", "Al -1.517 -0.013 2.181", "Al 1.519 -0.013 2.181", "Al -1.544 2.213 0.023", "Al 1.547 2.213 0.023", "Rh -1.483 -0.913 -2.253", "Rh 1.484 -0.913 -2.252", "Rh 2.918 0.065 0.111", "Rh -2.920 0.064 0.113", "Rh 0.002 2.053 2.152", "Rh 0.002 -2.080 2.156", "Al -0.002 -3.010 -2.197", "Al 2.972 1.188 -2.204", "Al -2.976 1.187 -2.203", "Rh 0.000 -4.158 0.101", "Rh -2.981 2.093 2.208", "Rh 2.985 2.093 2.207", "Rh -2.983 -2.117 2.210", "Rh -1.489 3.285 -2.296", "Rh 1.488 3.285 -2.295", "Rh 2.987 -2.117 2.210", "Rh 0.002 -0.023 4.287", "Al -0.001 -0.867 -4.318"], "at_the_reference": ["Cr 0.000 0.000 0.000", "Al -1.515 2.140 0.000", "Al -1.515 -2.140 0.000", "Al 1.515 2.140 0.000", "Al 1.515 -2.140 0.000", "Al -1.515 0.000 2.144", "Al -1.515 0.000 -2.145", "Al 1.515 0.000 2.145", "Al 1.515 0.000 -2.144", "Rh 0.001 2.082 -2.081", "Rh -0.001 -2.082 2.081", "Rh 0.001 -2.083 -2.081", "Rh -0.001 2.083 2.081", "Rh 2.949 0.000 0.000", "Rh -2.949 0.000 0.000", "Rh 0.000 0.000 -4.212", "Rh 0.000 0.000 4.212", "Rh 0.000 4.213 0.000", "Rh -2.984 2.110 2.110", "Rh -2.984 -2.110 2.110", "Rh 2.984 2.110 -2.110", "Rh 2.984 -2.110 -2.110", "Rh 2.983 2.110 2.110", "Rh -2.983 2.110 -2.110", "Rh 2.983 -2.110 2.110", "Rh -2.983 -2.110 -2.110"]}, "run_times": ["r²SCAN relaxation of the perfect crystal, in the DFT code (2 atoms): 13 s on 8 vCPUs (AMD EPYC).", "a search of a boundary's structures on the learned potential PET-MAD (22 atoms): 45 s on 16 vCPUs (AMD EPYC).", "r²SCAN relaxation of a fault, with single points of it and of the perfect crystal, in the DFT code (22 atoms): 514 s on 16 vCPUs (AMD EPYC).", "a search of a guest's sites and forms on the learned potential PET-MAD (132 atoms): 69 s on 16 vCPUs (Intel Xeon).", "r²SCAN runs of the wide cell without a guest, in the DFT code, 2 runs (132 atoms): 329 to 525 s each on 16 vCPUs (AMD EPYC, Intel Xeon Platinum 8375C).", "r²SCAN relaxation and single point of a guest at one site, in the DFT code (132 atoms): 1,848 s on 32 vCPUs (Intel Xeon).", "r²SCAN relaxation and single point of a guest at one site, in the DFT code, 4 runs (132 atoms): 52 to 61 s each on one H100.", "PBEsol search for the perfect crystal's volume, in the DFT code (2 atoms): 5 s on 8 vCPUs (AMD EPYC).", "PBEsol single points on r²SCAN's structures, in the DFT code (132 atoms): 774 s on 16 vCPUs (Intel Xeon 6975P-C).", "PBEsol single points on r²SCAN's structures, in the DFT code, 2 runs (132 atoms): 31 to 32 s each on one H100.", "RPBE search for the perfect crystal's volume, in the DFT code (2 atoms): 7 s on 8 vCPUs (AMD EPYC).", "RPBE single points on r²SCAN's structures, in the DFT code (132 atoms): 1,238 s on 16 vCPUs (Intel Xeon).", "RPBE single points on r²SCAN's structures, in the DFT code, 2 runs (132 atoms): 33 s each on one H100."]}